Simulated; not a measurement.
{"material": "Fd-3m ZnAl₂S₄(110) on F-43m LiZnN(110)", "family": "junctions of semiconductors and insulators", "design": {"substrate": "LiZnN", "film": "ZnAl2S4", "fit": 1}, "method": "One abrupt interface between two stoichiometric slabs in vacuum, at 0 K, with the film strained to the substrate. Each crystal was relaxed beforehand in r²SCAN+rVV10 in VASP. The learned potential PET-MAD ranked its faces and endings, and with D3 chose the arrangement, and but for a ferromagnet set the film's thinning and inner displacements and each slab's far face, which DFT holds as they are. r²SCAN+rVV10 in our DFT code (PAW, 480 eV, dipole correction) relaxed up to 6 Å on each side of the interface, and the same atoms of each slab alone, for up to three pairs of endings. The values are those of the pair with the highest work of separation less what its two cuts cost in the potential. Band edges are those of the unstrained bulk crystals in HSE06, plus any spin–orbit shift from r²SCAN in VASP, lined up by the atoms' potentials in each slab's middle, and followed to the interface along any field there.", "check_against_measurements": {"summary": "The valence offsets were compared with published measurements on 103 pairs, whatever face was measured, and the conduction offsets on 40, many of them derived from measured gaps. They were 0.91 and 0.93 eV off (root mean square). Half of the valence offsets were within 0.38 eV, but 19 missed by over 1 eV, and the worst by 3.9 eV. Sorted afterwards, those with a face that is said to be made neutral by a partly filled plane, or with a warning of a field, did no better than predicting no change, and those with a gap of over 6 eV were about 1.2 eV off. The work and the dipole are unchecked. About a fifth of the library was added after this comparison: most of its magnets, ordered alloys and semimetals, every crystal of over 24 atoms, and those with Pr, Nd or a noble gas.", "properties": {"valence offset": {"bar": "missed, with a mean error in a change of 0.92 eV, against a bar of 0.35 and 1.76 for predicting no change", "least_change_taken_as_resolved": "0.95 eV"}, "conduction offset": {"bar": "missed, with a mean error in a change of 0.70 eV, against a bar of 0.35 and 1.42 for predicting no change", "least_change_taken_as_resolved": "0.95 eV"}}}, "warnings": ["Nothing tests whether the two crystals would react, or whether this interface could be grown. Other faces, endings or oxygen contents can give very different values."], "caution": "Some of these results are doubtful; see the notes after them.", "substrate": {"formula": "LiZnN", "space_group": "F-43m", "lattice_lengths_A": [4.86, 4.86, 4.86], "face": "(110)", "cells_in_the_ending": 1, "outer_planes_before_relaxing": "LiZnN, LiZnN at 1.7 Å", "hse06_gap_eV": 1.9, "spin_orbit_coupling_included": true, "bare_ionisation_energy_eV": 4.48, "bare_electron_affinity_eV": 2.58}, "film": {"formula": "ZnAl2S4", "space_group": "Fd-3m", "lattice_lengths_A": [9.982, 9.982, 9.982], "face": "(110)", "cells_in_the_ending": 1, "outer_planes_before_relaxing": "AlS₂, Zn₂Al₂S₄ at 1.9 Å", "hse06_gap_eV": 3.41, "spin_orbit_coupling_included": true, "bare_ionisation_energy_eV": 7.44, "bare_electron_affinity_eV": 4.03}, "fit": "1 cell of ZnAl₂S₄(110) on 4 of LiZnN(110), with [1-10] along [1-10], in 66.8 Å² and 240 atoms; the film is strained by −2.6% and −2.6% in the plane and +2.1% along its normal", "values": {"valence_offset_eV": -2.61, "conduction_offset_eV": -1.09, "work_of_separation_J_per_m2": 1.13, "shortest_distance_across_A": 1.81, "interface_dipole_eV": 0.36, "alignment": "staggered (type II), with the lower conduction edge in ZnAl₂S₄ and the higher valence edge in LiZnN"}, "standard_errors": {}, "definitions": {"valence_offset_eV": "The film's valence edge less the substrate's.", "conduction_offset_eV": "The film's conduction edge less the substrate's.", "work_of_separation_J_per_m2": "The energy to part the interface into two relaxed slabs, with the film still strained.", "shortest_distance_across_A": "The shortest distance between an atom of the substrate and one of the film.", "interface_dipole_eV": "How far joining raises the film's levels against the substrate's, from where a common vacuum level puts them."}, "search": ["the learned potential PET-MAD, with D3's dispersion, relaxed 32 placings, and has a work of separation of 1.34 J/m² for this one", "LiZnN ends, before relaxing and in one cell of its face, in LiZnN, LiZnN at 1.7 Å", "ZnAl₂S₄ ends, before relaxing and in one cell of its face, in AlS₂, Zn₂Al₂S₄ at 1.9 Å"], "other_endings": [], "bonding": "shortest distance across 1.81 Å (Al–N, the film's atom first); contacts within 1.17 times their covalent radii and 0.7 Å of both atoms' shortest: Al–N 1.5 per nm² at 1.81 Å, S–Li 7.5 per nm² at 2.37–2.62 Å, S–Zn 1.5 per nm² at 2.54 Å", "structure": {"cell_A": [[6.873, 0.0, 0.0], [0.0, 9.719, 0.0], [0.0, 0.0, 60.48]], "symbols": "Li Zn N Li Zn N Li Zn N Li Zn N Li Zn N Li Zn N Li Zn N Li Zn N Li Zn N Li Zn N Li Zn N Li Zn N Li Zn N Li Zn N Li Zn N Li Zn N Li Zn N Li Zn N Li Zn N Li Zn N Li Zn N Li Zn N Li Zn N Li Zn N Li Zn N Li Zn N Li Zn N Li Zn N Li Zn N Li Zn N Li Zn N Li Zn N Li Zn N Li Zn N Li Zn N Li Zn N Li Zn N Li Zn N Li Zn N Li Zn N Li Zn N Li Zn N Li Zn N Li Zn N Li Zn N Li Zn N Li Zn N Li Zn N Li Zn N Li Zn N Li Zn N Li Zn N S Al S Zn Zn Al Al S S S S S S Al Al S S Zn Zn Al Al S S S S S S Al Al S S Zn Zn Al Al S S S S S S Al Al S S Zn Zn Al Al S S S S S S Al Al S S Zn Zn Al Al S S S S S S Al Al S S Zn Zn Al Al S S S S S Al S", "substrate_atoms": 156, "positions_from_the_learned_potential_A": [[3.43, 0.0, 7.82], [0.0, 2.65, 8.34], [1.72, 3.62, 8.18], [1.72, 2.38, 9.92], [1.72, 4.84, 9.78], [0.0, 1.21, 9.8], [6.87, 4.86, 11.54], [3.44, 2.45, 11.58], [1.72, 3.65, 11.57], [1.72, 2.43, 13.26], [1.72, 0.0, 13.26], [3.44, 1.21, 13.26], [0.0, 0.0, 14.98], [0.0, 2.43, 14.98], [1.72, 3.64, 14.98], [1.72, 2.43, 16.7], [1.72, 0.0, 16.7], [0.0, 1.21, 16.7], [3.44, 0.0, 18.42], [0.0, 2.43, 18.42], [1.72, 3.64, 18.42], [1.72, 2.43, 20.13], [1.72, 0.0, 20.13], [0.0, 1.21, 20.13], [0.0, 0.0, 21.85], [3.44, 2.43, 21.85], [1.72, 3.64, 21.85], [1.72, 2.43, 23.57], [1.72, 4.86, 23.57], [3.44, 1.21, 23.57], [6.84, 0.02, 25.3], [6.86, 2.46, 25.26], [1.71, 3.65, 25.27], [1.64, 2.41, 26.98], [1.73, 9.72, 26.93], [6.87, 1.2, 27.0], [0.23, 0.15, 28.77], [6.8, 2.87, 28.64], [1.67, 3.58, 28.67], [3.43, 4.86, 7.82], [0.0, 7.51, 8.34], [1.72, 8.48, 8.18], [1.72, 7.24, 9.92], [1.72, 9.7, 9.78], [0.0, 6.07, 9.8], [6.87, 0.0, 11.54], [3.44, 7.31, 11.58], [1.72, 8.51, 11.57], [1.72, 7.29, 13.26], [1.72, 4.86, 13.26], [3.44, 6.07, 13.26], [0.0, 4.86, 14.98], [0.0, 7.29, 14.98], [1.72, 8.5, 14.98], [1.72, 7.29, 16.7], [1.72, 4.86, 16.7], [0.0, 6.07, 16.7], [3.44, 4.86, 18.42], [0.0, 7.29, 18.42], [1.72, 8.5, 18.42], [1.72, 7.29, 20.13], [1.72, 4.86, 20.13], [0.0, 6.07, 20.13], [0.0, 4.86, 21.85], [3.44, 7.29, 21.85], [1.72, 8.5, 21.85], [1.72, 7.29, 23.57], [1.72, 9.72, 23.57], [3.44, 6.07, 23.57], [6.87, 4.86, 25.36], [6.86, 7.31, 25.24], [1.72, 8.51, 25.22], [1.72, 7.31, 26.82], [1.71, 4.92, 27.21], [0.0, 6.14, 26.94], [1.28, 4.58, 30.22], [0.18, 7.25, 28.57], [1.73, 8.5, 28.6], [6.87, 0.0, 7.82], [3.44, 2.65, 8.34], [5.16, 3.62, 8.18], [5.16, 2.38, 9.92], [5.15, 4.84, 9.78], [3.44, 1.21, 9.8], [3.44, 4.86, 11.54], [0.0, 2.45, 11.58], [5.16, 3.65, 11.57], [5.15, 2.43, 13.26], [5.15, 0.0, 13.26], [6.87, 1.21, 13.26], [3.44, 0.0, 14.98], [3.44, 2.43, 14.98], [5.15, 3.64, 14.98], [5.15, 2.43, 16.7], [5.15, 0.0, 16.7], [3.44, 1.21, 16.7], [6.87, 0.0, 18.42], [3.44, 2.43, 18.42], [5.15, 3.64, 18.42], [5.15, 2.43, 20.13], [5.15, 0.0, 20.13], [3.44, 1.21, 20.13], [3.44, 0.0, 21.85], [6.87, 2.43, 21.85], [5.15, 3.64, 21.85], [5.15, 2.43, 23.57], [5.15, 4.86, 23.57], [6.87, 1.21, 23.57], [3.47, 0.02, 25.29], [3.42, 2.46, 25.28], [5.15, 3.64, 25.24], [5.16, 2.44, 26.93], [5.16, 0.07, 27.11], [3.42, 1.21, 27.02], [3.29, 0.07, 28.86], [3.37, 2.82, 28.5], [5.08, 3.57, 28.54], [6.87, 4.86, 7.82], [3.44, 7.51, 8.34], [5.16, 8.48, 8.18], [5.16, 7.24, 9.92], [5.15, 9.7, 9.78], [3.44, 6.07, 9.8], [3.44, 0.0, 11.54], [0.0, 7.31, 11.58], [5.16, 8.51, 11.57], [5.15, 7.29, 13.26], [5.15, 4.86, 13.26], [6.87, 6.07, 13.26], [3.44, 4.86, 14.98], [3.44, 7.29, 14.98], [5.15, 8.5, 14.98], [5.15, 7.29, 16.7], [5.15, 4.86, 16.7], [3.44, 6.07, 16.7], [6.87, 4.86, 18.42], [3.44, 7.29, 18.42], [5.15, 8.5, 18.42], [5.15, 7.29, 20.13], [5.15, 4.86, 20.13], [3.44, 6.07, 20.13], [3.44, 4.86, 21.85], [6.87, 7.29, 21.85], [5.15, 8.5, 21.85], [5.15, 7.29, 23.57], [5.15, 9.72, 23.57], [6.87, 6.07, 23.57], [3.44, 4.87, 25.36], [3.46, 7.31, 25.25], [5.16, 8.53, 25.29], [5.2, 7.33, 26.96], [5.15, 4.95, 27.19], [3.44, 6.15, 26.97], [4.7, 4.55, 30.05], [3.37, 7.42, 28.49], [5.11, 8.49, 28.77], [2.55, 1.59, 52.66], [2.55, 3.57, 51.85], [2.55, 5.9, 52.14], [2.55, 0.24, 50.8], [5.99, 2.69, 49.95], [1.06, 6.32, 50.3], [4.04, 6.32, 50.3], [4.2, 3.89, 50.32], [4.38, 8.51, 50.57], [0.9, 3.89, 50.32], [0.72, 8.51, 50.58], [2.55, 6.05, 48.58], [5.99, 6.23, 48.91], [5.99, 8.56, 48.89], [2.55, 3.68, 48.51], [2.55, 1.34, 48.54], [5.99, 1.14, 48.45], [5.99, 5.04, 46.89], [2.55, 7.44, 46.71], [4.25, 1.23, 46.83], [0.86, 1.23, 46.83], [0.66, 8.61, 46.87], [0.93, 3.63, 46.8], [4.45, 8.61, 46.87], [4.18, 3.63, 46.8], [5.99, 1.21, 45.18], [2.55, 1.33, 45.19], [2.55, 3.7, 45.04], [5.99, 8.56, 45.04], [5.99, 6.19, 44.89], [2.56, 6.07, 44.89], [2.55, 0.1, 43.24], [5.99, 2.44, 43.24], [0.84, 6.13, 43.24], [4.27, 6.13, 43.24], [4.14, 3.76, 43.24], [4.41, 8.5, 43.24], [0.97, 3.76, 43.24], [0.7, 8.5, 43.24], [2.55, 6.07, 41.58], [5.99, 6.19, 41.58], [5.99, 8.56, 41.44], [2.55, 3.7, 41.44], [2.55, 1.33, 41.29], [5.99, 1.21, 41.29], [5.99, 4.96, 39.63], [2.55, 7.3, 39.64], [4.27, 1.27, 39.64], [0.83, 1.27, 39.63], [0.7, 8.62, 39.64], [0.97, 3.64, 39.63], [4.41, 8.62, 39.64], [4.14, 3.64, 39.63], [5.99, 1.21, 37.98], [2.55, 1.33, 37.98], [2.55, 3.7, 37.83], [5.99, 8.56, 37.83], [5.99, 6.19, 37.69], [2.56, 6.07, 37.69], [2.56, 0.14, 36.04], [5.99, 2.56, 36.18], [0.83, 6.12, 36.07], [4.27, 6.12, 36.07], [4.11, 3.76, 35.98], [4.39, 8.5, 36.0], [1.0, 3.75, 35.99], [0.73, 8.5, 36.01], [2.55, 6.02, 34.39], [5.98, 6.21, 34.4], [6.0, 8.55, 34.24], [2.55, 3.67, 34.11], [2.56, 1.31, 33.98], [5.96, 1.2, 34.26], [6.02, 4.88, 32.56], [2.43, 7.67, 32.97], [4.46, 1.41, 32.56], [0.63, 1.32, 32.58], [0.63, 8.71, 32.34], [0.98, 3.56, 32.37], [4.29, 8.71, 32.39], [4.1, 3.65, 32.29], [5.98, 1.18, 30.77], [5.63, 8.43, 30.53], [6.24, 6.2, 30.63]], "relaxed_positions_A": [[3.43, 0.0, 7.82], [0.0, 2.65, 8.34], [1.72, 3.62, 8.18], [1.72, 2.38, 9.92], [1.72, 4.84, 9.78], [0.0, 1.21, 9.8], [6.87, 4.86, 11.54], [3.44, 2.45, 11.58], [1.72, 3.65, 11.57], [1.72, 2.43, 13.26], [1.72, 0.0, 13.26], [3.44, 1.21, 13.26], [0.0, 0.0, 14.98], [0.0, 2.43, 14.98], [1.72, 3.64, 14.98], [1.72, 2.43, 16.7], [1.72, 0.0, 16.7], [0.0, 1.21, 16.7], [3.44, 0.0, 18.42], [0.0, 2.43, 18.42], [1.72, 3.64, 18.42], [1.72, 2.43, 20.13], [1.72, 0.0, 20.13], [0.0, 1.21, 20.13], [0.0, 0.0, 21.85], [3.44, 2.43, 21.85], [1.72, 3.64, 21.85], [1.72, 2.43, 23.57], [1.72, 4.86, 23.57], [3.44, 1.21, 23.57], [6.84, 0.03, 25.29], [6.87, 2.47, 25.26], [1.72, 3.65, 25.3], [1.67, 2.39, 26.96], [1.74, 9.71, 26.92], [6.88, 1.2, 27.02], [0.24, 0.14, 28.76], [6.82, 2.82, 28.58], [1.7, 3.56, 28.69], [3.43, 4.86, 7.82], [0.0, 7.51, 8.34], [1.72, 8.48, 8.18], [1.72, 7.24, 9.92], [1.72, 9.7, 9.78], [0.0, 6.07, 9.8], [6.87, 0.0, 11.54], [3.44, 7.31, 11.58], [1.72, 8.51, 11.57], [1.72, 7.29, 13.26], [1.72, 4.86, 13.26], [3.44, 6.07, 13.26], [0.0, 4.86, 14.98], [0.0, 7.29, 14.98], [1.72, 8.5, 14.98], [1.72, 7.29, 16.7], [1.72, 4.86, 16.7], [0.0, 6.07, 16.7], [3.44, 4.86, 18.42], [0.0, 7.29, 18.42], [1.72, 8.5, 18.42], [1.72, 7.29, 20.13], [1.72, 4.86, 20.13], [0.0, 6.07, 20.13], [0.0, 4.86, 21.85], [3.44, 7.29, 21.85], [1.72, 8.5, 21.85], [1.72, 7.29, 23.57], [1.72, 9.72, 23.57], [3.44, 6.07, 23.57], [6.88, 4.87, 25.36], [6.86, 7.31, 25.23], [1.73, 8.51, 25.24], [1.72, 7.27, 26.8], [1.73, 4.9, 27.21], [0.01, 6.12, 26.96], [1.15, 4.57, 30.17], [0.19, 7.26, 28.56], [1.73, 8.5, 28.65], [6.87, 0.0, 7.82], [3.44, 2.65, 8.34], [5.16, 3.62, 8.18], [5.16, 2.38, 9.92], [5.15, 4.84, 9.78], [3.44, 1.21, 9.8], [3.44, 4.86, 11.54], [0.0, 2.45, 11.58], [5.16, 3.65, 11.57], [5.15, 2.43, 13.26], [5.15, 0.0, 13.26], [6.87, 1.21, 13.26], [3.44, 0.0, 14.98], [3.44, 2.43, 14.98], [5.15, 3.64, 14.98], [5.15, 2.43, 16.7], [5.15, 0.0, 16.7], [3.44, 1.21, 16.7], [6.87, 0.0, 18.42], [3.44, 2.43, 18.42], [5.15, 3.64, 18.42], [5.15, 2.43, 20.13], [5.15, 0.0, 20.13], [3.44, 1.21, 20.13], [3.44, 0.0, 21.85], [6.87, 2.43, 21.85], [5.15, 3.64, 21.85], [5.15, 2.43, 23.57], [5.15, 4.86, 23.57], [6.87, 1.21, 23.57], [3.48, 0.03, 25.28], [3.43, 2.47, 25.27], [5.15, 3.65, 25.27], [5.16, 2.43, 26.92], [5.16, 0.06, 27.08], [3.42, 1.19, 27.03], [3.29, 0.08, 28.84], [3.4, 2.76, 28.49], [5.1, 3.55, 28.58], [6.87, 4.86, 7.82], [3.44, 7.51, 8.34], [5.16, 8.48, 8.18], [5.16, 7.24, 9.92], [5.15, 9.7, 9.78], [3.44, 6.07, 9.8], [3.44, 0.0, 11.54], [0.0, 7.31, 11.58], [5.16, 8.51, 11.57], [5.15, 7.29, 13.26], [5.15, 4.86, 13.26], [6.87, 6.07, 13.26], [3.44, 4.86, 14.98], [3.44, 7.29, 14.98], [5.15, 8.5, 14.98], [5.15, 7.29, 16.7], [5.15, 4.86, 16.7], [3.44, 6.07, 16.7], [6.87, 4.86, 18.42], [3.44, 7.29, 18.42], [5.15, 8.5, 18.42], [5.15, 7.29, 20.13], [5.15, 4.86, 20.13], [3.44, 6.07, 20.13], [3.44, 4.86, 21.85], [6.87, 7.29, 21.85], [5.15, 8.5, 21.85], [5.15, 7.29, 23.57], [5.15, 9.72, 23.57], [6.87, 6.07, 23.57], [3.44, 4.88, 25.36], [3.47, 7.32, 25.24], [5.16, 8.53, 25.31], [5.2, 7.31, 26.96], [5.16, 4.93, 27.19], [3.45, 6.13, 26.98], [4.56, 4.6, 29.99], [3.36, 7.4, 28.5], [5.12, 8.49, 28.77], [2.53, 1.58, 52.72], [2.54, 3.56, 51.91], [2.54, 5.89, 52.2], [2.54, 0.23, 50.86], [5.97, 2.68, 50.01], [1.05, 6.31, 50.37], [4.03, 6.31, 50.36], [4.18, 3.88, 50.38], [4.36, 8.5, 50.64], [0.89, 3.88, 50.38], [0.71, 8.5, 50.64], [2.54, 6.04, 48.64], [5.97, 6.22, 48.97], [5.97, 8.55, 48.95], [2.54, 3.66, 48.58], [2.54, 1.33, 48.6], [5.98, 1.13, 48.52], [5.97, 5.03, 46.95], [2.54, 7.43, 46.78], [4.23, 1.22, 46.9], [0.84, 1.22, 46.9], [0.64, 8.6, 46.93], [0.91, 3.62, 46.86], [4.43, 8.6, 46.94], [4.16, 3.62, 46.86], [5.97, 1.2, 45.25], [2.54, 1.32, 45.25], [2.54, 3.69, 45.1], [5.97, 8.55, 45.1], [5.97, 6.18, 44.95], [2.54, 6.06, 44.95], [2.54, 0.09, 43.3], [5.97, 2.43, 43.3], [0.82, 6.12, 43.3], [4.26, 6.12, 43.3], [4.12, 3.75, 43.3], [4.39, 8.49, 43.3], [0.95, 3.75, 43.3], [0.68, 8.49, 43.3], [2.54, 6.05, 41.65], [5.97, 6.18, 41.65], [5.98, 8.55, 41.5], [2.54, 3.69, 41.5], [2.54, 1.32, 41.35], [5.98, 1.2, 41.35], [5.97, 4.95, 39.7], [2.54, 7.29, 39.7], [4.26, 1.26, 39.7], [0.82, 1.26, 39.7], [0.68, 8.61, 39.7], [0.96, 3.63, 39.7], [4.39, 8.6, 39.7], [4.12, 3.63, 39.7], [5.97, 1.2, 38.04], [2.54, 1.32, 38.05], [2.54, 3.69, 37.9], [5.97, 8.55, 37.9], [5.97, 6.18, 37.75], [2.54, 6.06, 37.75], [2.54, 0.12, 36.07], [5.97, 2.53, 36.2], [0.81, 6.11, 36.11], [4.26, 6.11, 36.11], [4.09, 3.75, 36.07], [4.38, 8.48, 36.08], [0.98, 3.75, 36.07], [0.7, 8.49, 36.09], [2.53, 6.02, 34.46], [5.97, 6.19, 34.46], [5.99, 8.53, 34.26], [2.54, 3.67, 34.15], [2.54, 1.31, 34.05], [5.95, 1.18, 34.32], [6.01, 4.89, 32.57], [2.43, 7.63, 32.96], [4.45, 1.4, 32.61], [0.61, 1.31, 32.62], [0.61, 8.69, 32.41], [0.97, 3.55, 32.43], [4.29, 8.7, 32.45], [4.1, 3.63, 32.38], [5.96, 1.16, 30.84], [5.59, 8.43, 30.53], [6.16, 6.2, 30.68]], "largest_force_eV_per_A": 0.022}, "notes_on_the_results": {"known_limit": "An outer plane is only partly filled on ZnAl₂S₄(110) (which keeps AlS₂ of a plane of Al₂S₄). Such a face's bare levels may be far from a real surface's, and so may the line-up where the crystals hardly bond. The comparison with measurements didn't count these among its partly filled polar planes. The crystals have begun to react or mix, which the values include, where atoms have lost at least half of their shortest bonds to their own crystal and are bonded to the other: 2 Li of LiZnN (from N to S). Our DFT code often warns that a k-mesh, which is shifted off Γ, lacks the crystal's symmetry. For 107 bulk crystals with that warning, the HSE06 gaps were within 0.1 eV of VASP's. Its effect on the slabs is untested.", "warnings": ["The interface has rearranged, moving an atom of Li in LiZnN by 1.9 Å. The work includes that, and another search could end elsewhere."]}, "run_times": ["structure search with the learned potential PET-MAD and D3 (240 atoms): 733 s on 16 vCPUs (AMD EPYC).", "r²SCAN+rVV10 potentials and edges of a bulk crystal in our DFT code, 2 runs (3 to 14 atoms): 3 to 11 s each on 16 vCPUs (AMD EPYC, Intel Xeon).", "HSE06 band edges of a bulk crystal in our DFT code, 2 runs (3 to 14 atoms): 5 to 12 s each on 16 vCPUs (AMD EPYC).", "r²SCAN+rVV10 relaxation of a slab in our DFT code, 3 runs (84 to 240 atoms): 154 to 861 s each on 16 vCPUs (Intel Xeon).", "r²SCAN+rVV10 single point of a slab in our DFT code, 3 runs (84 to 240 atoms): 27 to 384 s each on 16 vCPUs (AMD EPYC)."]}